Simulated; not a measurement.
{"formula": "RaMn2Sb2", "space_group": "I4/mmm", "property": "band gap", "method": {"name": "HSE06, without phonons or spin–orbit coupling, but for the values that name the coupling", "program": "dft", "known_error": "We have no test on such magnets, and in our tests on 44 magnetic insulators of 3d metals HSE06 missed the measured gap by 0.7 eV on average."}, "notes": ["HSE06's band edges were sought on its k-mesh, at points where the ground state's bands lie at or near their edges, and where its own levels pointed to a narrower gap. So a place that symmetry doesn't fix is usually taken from those bands, and is only rough.", "That is with the moments along c, and is only an estimate, since a magnet's band edges may be other states in the two methods.", "Coordinates of k are in the reciprocal axes of the conventional cell.", "The remaining notes are on the crystal's structure and ground state.", "Nearly all the compounds of Ra from which the hull is built are copies of like elements' compounds, so a missing competing phase is likelier than usual.", "r²SCAN+rVV10 can choose the wrong magnetic order, or give one to a crystal that really has none."], "values": {"band_gap_eV": 0.91, "gap_type": "indirect", "valence_top_at": "near k = (0.05, 0.05, 0)", "conduction_bottom_at": "zone-boundary point k = (0, 0, 1)", "least_direct_gap_eV": 1.25, "least_direct_gap_at": "zone-boundary point k = (0, 0, 1)", "band_gap_with_spin_orbit_eV": 0.82}, "structure": {"cell": {"a": 4.445, "c": 14.51}, "sites": [["Ra", "2a", 0, 0, 0], ["Mn", "4d", 0, 0.5, 0.25], ["Sb", "4e", 0, 0, 0.361]], "relaxed_in": "r²SCAN+rVV10", "starting_structure": "a guess, made by putting other elements into another crystal's structure, with its cell estimated from like compounds, by learned potentials and a fit to DFT's volumes"}, "ground_state": {"method": "r²SCAN+rVV10", "program": "dft", "energy_above_hull_meV_per_atom": 0, "band_gap_eV": 0.6, "band_gap_with_spin_orbit_eV": 0.51, "magnetic_order": "antiferromagnetic"}, "notes_on_the_results": {"notes": ["The gap with spin–orbit coupling is HSE06's, less the 0.09 eV that the coupling takes from the gap in r²SCAN+rVV10 on this structure."]}, "run_times": {"this_property": ["HSE06 single point with band energies (5 atoms, 75 k-points, bands at 6 k-points, spin-polarised): 54 s on 16 vCPUs (Intel Xeon).", "HSE06 single point (5 atoms, 75 k-points, spin-polarised): 17 s on 16 vCPUs (AMD EPYC).", "Together these used 19 vCPU-minutes."]}}